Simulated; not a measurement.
{"material": "Pm-3m NdZn(110) on P-3m1 SbTe(0001)", "family": "metals on semiconductors and insulators", "design": {"substrate": "SbTe", "film": "NdZn", "fit": 1}, "method": "Our DFT code. r²SCAN+rVV10 with PAW at 480 eV and a dipole correction, on two stoichiometric slabs that meet at one interface, in vacuum. A metal's slab is about 12 Å thick, and another's about 18 to 22 Å, or less in the densest crystals. The learned potential PET-MAD, with D3, thins the strained film, relaxes each slab's far face, and searches the placings of a few stored endings. It moves a magnetic metal, and some other magnets, only as a whole, and those thin as a usual metal does. For up to three pairs of endings, DFT then relaxes up to 6 Å on each side of the interface, with the rest of the film rigid, and the same atoms of each slab alone. The values are those of the pair with the highest work of separation less the cost of its two cuts, which is the potential's less what the bare slabs gain in DFT. Band edges are the unstrained bulk crystals' in HSE06, plus spin–orbit shifts from r²SCAN in VASP where an element is as heavy as Cu (in a magnet, only with Se, Br, Te or I). They are lined up by the atoms' potentials in each slab's middle, and followed to the interface along any field there. Where a metal's carriers enter r²SCAN's own bands, they are read just behind the relaxed atoms. The crystals were relaxed once beforehand in VASP's r²SCAN+rVV10, and PET-MAD ranked their faces.", "check_against_measurements": {"summary": "The barriers were compared with published measurements on 249 pairs, whatever face was measured and with a pair's two barriers related by its measured gap, and were 0.45 eV off for electrons and 0.53 for holes (root mean square), with the largest misses on wide gaps. Their differences between two substrates under one metal beat predicting none, though for electrons only narrowly without the gaps of over 5 eV, but those between two metals on one substrate didn't: they were 0.44 eV off against 0.38, though 70% of those measured at 0.2 eV or more had the right sign. The works were compared with those of 62 pairs, mostly from liquid drops on ceramics or glass and then raised by 28% (the median by which the solid metals' calculated surface energies exceed their liquids' measured surface tensions), and were 0.76 J/m² too high on average, most of all on nitrides, SiC and diamond, and their differences were worse than predicting none (1.04 against 0.54 J/m²). The dipole is unchecked. Where two metals' barriers were calculated to differ by 0.65 eV or more, the measured difference was typically a third of that, so a ranking of metals is the calculation's, and may not hold in real contacts. The 25 electron barriers that were calculated at 0.6 eV or less, with 1.5 eV or more for holes, were 0.5 eV too low on average. About a fifth of the library was added after this comparison: most of its magnets, ordered alloys and semimetals, every crystal of over 24 atoms, and those with Pr, Nd or a noble gas. Eleven electron barriers with those metals, seven of them Cr's, were then 0.77 eV off, or 0.43 without Cr on BN, which was 2.2 eV too low. Three more were stopped unfinished.", "properties": {"electron barrier": {"bar": "missed, with an error in a change of substrate of 0.63 eV, against a bar of 0.40 and 1.31 for predicting no change", "least_change_taken_as_resolved": "0.65 eV"}, "hole barrier": {"bar": "missed, with an error in a change of substrate of 0.80 eV, against a bar of 0.40 and 1.71 for predicting no change", "least_change_taken_as_resolved": "0.8 eV"}}, "failed": {"a barrier's change between two metals on one substrate": "an error of 0.44 eV, against a bar of 0.40 and 0.38 for predicting no change", "work of separation": "an error in a change of 1.04 J/m², against a bar of 0.45 and 0.54 for predicting no change"}}, "known_limit": "Against measurements of liquid metals on crystals with a gap, this method's works of separation did worse than predicting no change. They are those of ideal, clean faces, and can be many times the measured ones, above all on diamond, SiC and nitrides.", "no_result": "The band edges of bulk SbTe couldn't be calculated, so no DFT was run on the interface. The electrons did not reach self-consistency.", "run_times": ["structure search with the learned potential PET-MAD and D3 (100 atoms): 156 s on 16 vCPUs (AMD EPYC).", "r²SCAN+rVV10 potentials and edges of a bulk crystal in our DFT code (12 atoms): 6 s on 16 vCPUs (AMD EPYC).", "HSE06 band edges of a bulk crystal in our DFT code (12 atoms): 38 s on 16 vCPUs (AMD EPYC).", "a step, with no result: 763 s on 16 vCPUs (AMD EPYC)."]}